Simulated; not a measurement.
{"formula": "AgAlMo2O8", "space_group": "C2/c", "property": "Bader charges", "method": {"name": "r²SCAN, with Bader's analysis of the density", "program": "our DFT code", "known_error": "In our tests on over 100 crystals, our DFT code's and VASP's mean charges of an element differed by 0.01 e in the median, and by about 0.3 e at most, in perchlorates, where our DFT code's match a calculation with all the electrons."}, "notes": ["Sites are numbered by element in the order of the structure's list, and are given only where an element's atoms differ by 0.05 e or more.", "A Bader charge is not an oxidation state: in a salt it's usually smaller, and in an alloy it also counts how the atoms share the space.", "Our own script averages the atoms' charges, and gives any maximum of the density on a bond between two like atoms of a non-metal or metalloid to those atoms.", "The remaining notes are on the crystal's structure and ground state.", "r²SCAN puts Cu's and Ag's filled d levels too high, so such a compound's gap is typically 0.8 to 1.5 eV too narrow, and can close."], "values": {"mean_charges_e": {"Ag": 0.77, "Al": 2.61, "Mo": 2.76, "O": -1.11}, "charges_of_unlike_sites_e": {"O1": -1.19, "O2": -1.14, "O3": -1.19, "O4": -0.94}, "mean_basin_volumes_Å3": {"Ag": 19.1, "Al": 3.2, "Mo": 10.8, "O": 15.5}}, "structure": {"cell": {"a": 9.641, "b": 5.172, "c": 13.609, "beta": 90.34}, "sites": [["Ag", "4e", 0, 0.0703, 0.25], ["Al", "4a", 0, 0, 0], ["Mo", "8f", 0.1732, 0.4637, 0.885], ["O", "8f", 0.0675, 0.1753, 0.8871], ["O", "8f", 0.0983, 0.3022, 0.4622], ["O", "8f", 0.1541, 0.107, 0.0743], ["O", "8f", 0.1736, 0.4079, 0.2681]], "relaxed_in": "r²SCAN", "starting_structure": "a guess, made by putting other elements into another crystal's structure, and relaxing or resizing it with learned potentials"}, "ground_state": {"method": "r²SCAN", "program": "our DFT code", "energy_above_hull_meV_per_atom": 1, "magnetic_order": "none"}, "run_times": {"this_property": ["Our DFT code, r²SCAN single point with Bader charges (24 atoms, 120 k-points): 15 s on 16 vCPUs (AMD EPYC)."]}}